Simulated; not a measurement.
{"what": "One Ar atom of 25 eV hits amorphous SiO₂ with 1.4 free OH per nm², along the normal, as an ion from a plasma would", "aimed_at": "a point 0.1 Å from the middle of the widest gap between the top atoms", "series": "Other records change one of the energy, the projectile, the angle, the aim and the surface.", "method": "Born–Oppenheimer dynamics on r²SCAN forces from plane-wave PAW DFT in VASP, at a cutoff of 400 eV, with the PAW files O_GW_new, Si_GW, H_GW and Ar_GW, the Γ point, Gaussian smearing of 0.08 eV and no dipole correction. Our script moved the atoms by velocity Verlet, with a varying time step. The slab was relaxed in r²SCAN, to forces of 0.12 eV/Å, and starts at rest, with no thermal or zero-point motion. The Ar arrives as a neutral atom with 25 eV far from the surface, and stands for an ion that has been neutralised on its way in. The atoms at the slab's back are on weak springs, with friction and a mass of at least 16 daltons, so that they take up the shock as a deep solid would. Atoms over 6.8 Å to the side of the first contact have a weaker friction, which takes up what would have spread sideways, unless the projectile has touched them or they're off their sites. Spin-polarised states are tried as atoms come loose. They're also tried every 70 steps while a bond is broken. If a trial's state is lower, and the atom or group that gains the moment is loose, that gets the difference back as motion, having been pulled back by too high a state. Otherwise the difference is lost. Whatever comes clear of the slab is taken out of the cell, and its energy is corrected for the rest of its way by calculating it and the slab apart. The run ends 60 fs after the last atom had 1 eV or was on its way out, or at a limit of time or steps. It goes on for up to 510 fs after the hardest collision while a halogen, or a projectile heavier than He, is driven in and most of the energy is potential, since it may then rebound. If a bond has changed, an atom other than H is over 2 Å from its place, or the slab has gained or lost an atom, it's then relaxed with its back held, which is a sudden quench.", "surface": "The slab was cut from a glass that the learned potential PET-MAD-S 1.6 quenched from the melt, and that r²SCAN+rVV10 relaxed to zero stress. Its lower part is held, and the cut bonds there are capped with H or OH. That potential chose which silanols to condense, and annealed the top, and r²SCAN+rVV10 then chose among several forms. This is one patch of 1.5 nm² of one glass, whose sites differ from each other and from other patches'. It has strained small rings, and hollows about 5 Å deep. Its two silanols are a vicinal pair, with no hydrogen bond. One top Si is strongly flattened, and may be unusually reactive. For this impact it was repeated sideways, to 2 times the area. The cell is Si₅₈O₁₁₆H₁₆, over 290 Å², and 10.0 Å thick. Here only 38 atoms count as its back, and the rest are free.", "known_errors": "This is one trajectory, and no yield or mean. The first collision changes smoothly with the aim and the energy, but what leaves and what damage stays can change wholly with a shift of a few tenths of an Å, as a real surface's vibrations would bring. The surface is undamaged, where one under a plasma is soon disordered. The electrons stay in their ground state, so an ion's neutralisation energy and any heating of the electrons are left out. Along the part of its path that lies no more than 1 Å outside the slab, Lindhard and Scharff's formula puts the projectile's loss to them at 1.9 eV (7% of its energy), which is only a rough guide for so slow an atom, and ignores the slab's gap, which should lessen it. The usual cells' sizes and frictions were tested with the learned potential NEP89 and a ZBL repulsion, on 780 impacts of Ar at 25 to 75 eV on 13 surfaces, against cells of about 800 to 1,500 atoms, which for the amorphous ones were wider but no deeper. The projectile's fate was the same in 97%, and the energy that it kept differed by a mean 0.4% of the impact's. Where either cell lost an atom off its top, both lost as many in about 70%. The counts of broken bonds differed by 28% of their mean. This sort of impact hasn't been checked against measurements.", "doubts": ["Some of these results are doubtful; see the notes after them."], "depths": "Depths count down from the host's top, which is the highest atom of its own elements in the slab at rest, outside any loose molecule, and are negative above that. Bonds are judged by distance.", "first_atoms_near_the_line_of_flight_in_r²SCAN": [{"atom": "O", "depth_Å": 3.37, "off_the_line_by_Å": 0.78, "bonded_to": "2 Si", "its_shortest_bond_Å": 1.63, "Bader_charge_e": -1.62}, {"atom": "Si", "depth_Å": 3.69, "off_the_line_by_Å": 1.48, "bonded_to": "4 O", "its_shortest_bond_Å": 1.63, "Bader_charge_e": 3.24}, {"atom": "O", "depth_Å": 3.6, "off_the_line_by_Å": 1.98, "bonded_to": "2 Si", "its_shortest_bond_Å": 1.64, "Bader_charge_e": -1.62}, {"atom": "O", "depth_Å": 7.25, "off_the_line_by_Å": 0.91, "bonded_to": "2 Si", "its_shortest_bond_Å": 1.58, "Bader_charge_e": -1.62}], "outcome_in_r²SCAN": "The Ar is reflected, and keeps 3.84 eV (15.4% of its energy). Nothing else leaves within 322 fs. No bond is left broken or new.", "the_trajectory_in_r²SCAN": {"fs": 322, "steps": 219, "the_projectile's_greatest_depth_Å": 3.56, "its_closest_approaches_Å": {"H": 2.17, "O": 1.76, "Si": 1.9}, "what_came_clear": [{"what": "Ar", "through": "the top", "clear_after_fs": 262, "kinetic_energy_far_away_eV": 3.84, "degrees_from_the_normal": 22, "turned_by_degrees": 158, "cost_of_the_rest_of_its_way_when_taken_out_eV": 0.01}], "greatest_kinetic_energy_of_one_of_the_slab's_atoms_eV": {"O": {"in_the_trajectory": 8.01, "from_a_head-on_collision_of_two_free_atoms": 20.42}, "Si": {"in_the_trajectory": 1.07, "from_a_head-on_collision_of_two_free_atoms": 24.24}, "H": {"in_the_trajectory": 0.06, "from_a_head-on_collision_of_two_free_atoms": 2.4, "note": "This leaves out the H atoms at the slab's back, which were given a mass of 16 daltons."}}, "where_the_energy_is_at_the_end_eV": {"the_motion_of_all_that_left": 3.84, "the_motion_of_all_that_stayed": 7.43, "potential_energy": 7.62, "taken_up_by_friction": 6.68, "lost_by_the_total's_error": -0.56}, "some_steps": {"columns": ["fs", "the projectile's depth, Å", "its kinetic energy, eV", "its nearest atom, Å", "the slab's kinetic energy, eV", "the potential energy, eV"], "rows": [[1.2, -0.57, 25.03, "O 3.34", 0.0, -0.03], [7.1, 0.08, 24.97, "O 2.96", 0.0, 0.02], [13.0, 0.72, 24.6, "O 2.69", 0.01, 0.36], [19.1, 1.37, 22.72, "O 2.17", 0.08, 2.15], [25.6, 2.01, 15.52, "O 1.77", 1.97, 7.47], [27.1, 2.13, 13.55, "O 1.76", 3.27, 8.15], [34.4, 2.6, 7.74, "Si 1.91", 8.66, 8.53], [47.3, 3.12, 3.83, "Si 2.13", 6.54, 14.58], [137.3, 2.67, 2.32, "O 2.57", 7.9, 13.4], [183.8, 0.98, 3.84, "H 2.68", 9.28, 9.62], [213.8, -0.19, 3.77, "H 2.18", 9.68, 8.61], [258.8, -1.98, 3.85, "H 3.27", 8.08, 8.8], [299.3, null, null, null, 8.19, 7.52]]}}, "the_hardest_collision": {"about": "The step with the greatest force on the projectile, before anything had left. Its potential energy counts from the slab at rest and the projectile far away, and is a single point in each method on r²SCAN's structures.", "fs": 27.1, "depth_Å": 2.13, "nearest_atom": "O", "distance_Å": 1.76, "r²SCAN_force_eV_per_Å": 21.0, "the_projectile's_kinetic_energy_eV": 13.55, "potential_energy_eV": {"r²SCAN": 8.14, "r²SCAN+rVV10": 7.96, "PBEsol": 7.61, "RPBE": 8.69}, "the_methods'_spread": "1.08 eV, which is 4% of the impact's energy"}, "starting_structure": {"about": "36 atoms at and beneath the first contact, relaxed in r²SCAN. All places are in Cartesian Å, with x and y from the aim, and z from the host's top. The line of flight crosses x = y = 0 at z = -0.97.", "cell": [[11.864, 12.041, 0.0], [-12.232, 12.041, 0.0], [0.0, 0.0, 24.0]], "r²SCAN_gap_on_these_k-points_eV": 5.86, "atoms": ["H -0.94 3.73 0.15", "O -0.47 4.57 0.00", "O -0.23 -4.98 -0.55", "O -3.79 1.13 -0.69", "O 2.13 -3.19 -1.00", "O 4.51 -1.54 -1.08", "Si 0.83 -4.12 -1.49", "O -2.17 -1.30 -1.60", "O -4.77 -0.93 -1.65", "Si -3.30 -0.11 -1.69", "Si 3.24 -2.29 -1.87", "O -0.17 -3.06 -2.20", "O -0.87 5.41 -2.58", "O 2.44 -1.08 -2.62", "O -2.46 0.89 -2.70", "Si -1.12 -1.89 -2.77", "O 3.92 -3.38 -2.87", "O 5.31 -0.68 -3.35", "O -0.09 -0.77 -3.37", "O 1.20 4.03 -3.39", "O 1.49 1.31 -3.60", "Si 1.44 -0.34 -3.69", "O -4.70 -2.33 -3.82", "O -2.03 -2.50 -3.97", "Si -2.17 1.57 -4.14", "O -0.82 2.46 -4.16", "O -4.54 0.25 -4.20", "Si 0.79 2.66 -4.22", "Si -3.44 -3.11 -4.48", "O -3.44 2.52 -4.55", "O 1.89 -0.82 -5.18", "O -2.15 0.34 -5.19", "O 1.25 2.89 -5.77", "Si 2.72 -0.59 -6.56", "Si -2.39 0.43 -6.78", "O -0.90 0.15 -7.25"]}, "notes_on_the_results": {"doubts": ["The total energy rose by up to 0.56 eV (2% of the impact's energy)."]}, "run_times": ["r²SCAN relaxation in VASP, 2 runs (190 atoms): 3,736 to 6,048 s each on 32 vCPUs (Intel Xeon).", "single points of a free atom or molecule in VASP, in several spin states (r²SCAN) (1 atoms): 32 s on 16 vCPUs (AMD EPYC).", "a leg of a r²SCAN trajectory in VASP, 4 runs (191 atoms): 5,661 to 7,366 s each on 32 vCPUs (AMD EPYC).", "single points in VASP (r²SCAN, r²SCAN+rVV10, PBEsol, RPBE), 2 runs (190 to 191 atoms): 660 to 674 s each on 32 vCPUs (AMD EPYC).", "single points of a free atom or molecule in VASP, in several spin states (r²SCAN, r²SCAN+rVV10, PBEsol, RPBE) (1 atoms): 54 s on 16 vCPUs (AMD EPYC).", "r²SCAN single point in VASP, with Bader's charges by critic2 (190 atoms): 335 s on 32 vCPUs (AMD EPYC)."]}